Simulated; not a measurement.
{"title": "Diffusion of W through Ta₂AlC, as an interstitial", "series": ["Guests in Ta₂AlC, between the sites", "W in conducting carbides, between the sites"], "method": "Plane-wave PAW DFT in our DFT code, in a neutral periodic cell of the ideal crystal, of fixed size, at 0 K, with no zero-point energy or spin–orbit coupling. The learned potential PET-OMat-S 1.0 proposed starting structures, and gives none of the values. r²SCAN relaxed them with quicker settings: a 2×2×2 k-mesh, a smearing of 0.2 eV, coarser grids, larger cores for a host's late metals, and plane waves that fade out around 390 eV. r²SCAN's energies are single points at those structures, on a 6×6×5 mesh (interpolated from a coarser one) with that cutoff at 390 eV and a search for lower electronic and magnetic states, and are extrapolated from a smearing of 0.1 eV to none. PBEsol, RPBE and optB86b-vdW gave single points on the coarse mesh, with spin only where r²SCAN has moments and with those structures stretched to each one's own lattice, and take r²SCAN's correction for the mesh. HSE06 did likewise at r²SCAN's lattice, for r²SCAN's lowest form and highest saddle alone, though a hybrid on so coarse a mesh is unreliable in a conductor. Tantalum has 13 valence electrons.", "search": "The potential found 17 forms and tried 111 paths between them. r²SCAN then made 23 relaxations, screened the saddles that could matter by single points, and made 13 climbing-image elastic bands, from bent starts. No saddle's vibrations were calculated. The search lets the guest push out a host atom that stays near, but adds no other defect to the ideal crystal. This is diffusion through the perfect lattice, while in a real film grain boundaries are often much faster.", "definitions": "The migration barrier is the highest saddle of the lowest path found on which the guest can travel without end, over the defect's lowest form. The highest saddle over the guest's own element is the solution energy plus the barrier. The guest comes from body-centred cubic W. The host's formation energy takes its carbon from diamond. A relaxation volume is by how much the defect would swell the crystal at a fixed shape (which the bulk modulus also assumes), and directions are on the conventional cell's three axes.", "known_errors": "Interstitials' barriers in compounds haven't been checked against measurements. In tests, a final mesh 1.6 times as dense moved 9 barriers by 0.01 eV on average (0.4% of their size, and 0.03 eV at most), and 21 vacancies' formation energies by 0.03 eV on average (1.4% of their size, and 0.13 eV at most). Cells of twice the size moved 14 barriers by 0.09 eV on average (3.0% of their size, and 0.39 eV at most), and 12 vacancies' formation energies by 0.07 eV on average (2.3% of their size, and 0.29 eV at most). VASP in our DFT code's place moved 7 barriers by 0.01 eV on average (0.3% of their size, and 0.02 eV at most), and 4 vacancies' formation energies by 0.01 eV on average (0.3% of their size, and 0.02 eV at most). The search can miss a lower path or form. Of 53 routes that a test searched again, twice as hard and with other potentials, 4 ended with a saddle or a resting form over 0.1 eV lower, and 2 with one that much higher, by up to 23% of the barrier. ", "host": {"name": "Ta₂AlC", "structure": "layered MAX phase", "space_group": "P6_3/mmc (194)", "r²SCAN lattice constants, Å": [3.076, 3.076, 13.93], "r²SCAN bulk modulus, GPa": 205, "supercell": "128 sites, at least 12.3 Å from their images", "formation energy, eV per atom": {"r²SCAN": -0.62, "PBEsol": -0.58, "RPBE": -0.56, "optB86b-vdW": -0.57}}, "values": {"migration barrier, eV": {"r²SCAN": 1.2, "PBEsol": 1.0, "RPBE": 0.99, "optB86b-vdW": 1.0, "HSE06": 1.31}, "solution energy, eV": {"r²SCAN": 3.18, "PBEsol": 3.22, "RPBE": 3.11, "optB86b-vdW": 3.1}, "highest saddle over the guest's own element, eV": {"r²SCAN": 4.37, "PBEsol": 4.22, "RPBE": 4.1, "optB86b-vdW": 4.1}, "directions": "That barrier is for travel within the (0 0 1) plane or any equivalent.", "migration barrier in all three dimensions (an upper bound), eV": {"r²SCAN": 9.13, "PBEsol": 8.87, "RPBE": 8.5, "optB86b-vdW": 8.71}, "agreement": "r²SCAN, PBEsol, RPBE and optB86b-vdW put the migration barrier from 0.99 to 1.20 eV, a spread of 17% of r²SCAN's value."}, "rates": {"about": "Each is log₁₀ of a rate in s⁻¹, as ν exp(−E/kT) with that functional's energy. ν is 3.7 THz, the frequency in a sine-shaped well of the limiting hop's r²SCAN height, length and mass. That leaves out the entropy and the number of equivalent hops, which can add two or more decades, and an error of 0.1 eV is 0.75 decades at 400 °C.", "one interstitial's passages over the highest saddle": {"100 °C": {"r²SCAN": -3.6, "PBEsol": -0.9, "RPBE": -0.8, "optB86b-vdW": -1.0}, "400 °C": {"r²SCAN": 3.6, "PBEsol": 5.1, "RPBE": 5.2, "optB86b-vdW": 5.1}, "800 °C": {"r²SCAN": 6.9, "PBEsol": 7.9, "RPBE": 7.9, "optB86b-vdW": 7.9}}}, "the lowest form, in r²SCAN": {"form": "The guest lies off the sites, 0.93 Å from the nearest. Empty or shared sites: Al (0.9 Å from the guest), Al (3.4 Å from the guest). An atom of Al (2.4 Å from the guest) lies off the sites, 2.37 Å from an atom of Al. An atom of Al (4.1 Å from the guest) lies off the sites, 2.44 Å from an atom of Al.", "guest's nearest atoms' distances, Å": {"Al": [2.39, 2.5, 2.62, 2.88], "Ta": [2.67, 2.67, 2.78, 2.78]}, "guest's moment, μB": 0.0, "relaxation volume, Å³": 15.5, "atoms around the guest (x y z from it, Å)": "Al -0.69 2.29 0.00; Al 0.87 -2.34 0.00; Al 2.53 0.67 0.00; Ta -0.69 -1.22 2.27; Ta -0.69 -1.22 -2.27; Ta 0.85 1.47 2.20; Ta 0.85 1.48 -2.20; Al -2.14 -1.93 0.00; Ta 2.33 -1.17 -2.19; Ta 2.33 -1.17 2.19; Ta -2.24 1.49 2.17; Ta -2.24 1.49 -2.17"}, "the highest saddle, in r²SCAN": {"on a hop in which": "an atom of Al moves 1.51 Å, an atom of Al moves 1.47 Å and the guest moves 1.31 Å", "guest's nearest atoms' distances, Å": {"Al": [2.45, 2.46, 2.6, 2.85], "Ta": [2.64, 2.64, 3.05, 3.05, 3.05, 3.05]}, "guest's moment, μB": 0.0, "relaxation volume, Å³": 16.9, "atoms around the guest (x y z from it, Å)": "Al 1.28 -2.09 0.00; Al -1.17 2.16 0.00; Al 2.24 1.32 0.00; Ta -1.12 -0.65 2.30; Ta -1.12 -0.64 -2.30; Al -2.47 -1.41 0.00; Ta 1.98 -0.59 -2.24; Ta 1.98 -0.60 2.23; Ta 0.47 2.02 2.23; Ta 0.47 2.03 -2.23"}, "path": {"about": "Energies here are r²SCAN's with the quicker settings, over form A, which is the lowest with the final ones. These hops can be repeated without end, and each round advances the guest by 2.66 Å along [1 2 0] on average.", "forms": {"A": {"energy, eV": 0.0, "form": "The guest lies off the sites, 0.93 Å from the nearest. Empty or shared sites: Al (0.9 Å from the guest), Al (3.4 Å from the guest). An atom of Al (2.4 Å from the guest) lies off the sites, 2.37 Å from an atom of Al. An atom of Al (4.1 Å from the guest) lies off the sites, 2.44 Å from an atom of Al."}}, "hops": [{"from": "A", "to": "A", "in which": "an atom of Al moves 2.92 Å", "top, eV": 0.8}, {"from": "A", "to": "A", "in which": "the guest moves 1.42 Å", "top, eV": 0.74}, {"from": "A", "to": "A", "in which": "an atom of Al moves 1.51 Å, an atom of Al moves 1.47 Å and the guest moves 1.31 Å", "top, eV": 1.24}]}, "run_times": ["r²SCAN relaxation of the perfect supercell, in our DFT code (128 atoms): 80 s on 16 vCPUs (AMD EPYC).", "r²SCAN single points at the full cutoff, on the fine mesh with a search for lower electronic states, and on the coarse mesh, in our DFT code, 5 runs (128 to 129 atoms): 379 to 702 s each on 32 vCPUs (AMD EPYC, Intel Xeon).", "single points in PBEsol, RPBE, optB86b-vdW, in our DFT code, 2 runs (128 to 129 atoms): 204 to 568 s each on 8 vCPUs (AMD EPYC).", "relaxations of a reference crystal or molecule in each functional, in our DFT code, 10 runs (1 to 8 atoms): 4 to 43 s each on 8 vCPUs (AMD EPYC, Intel Xeon).", "a search for forms and paths with the learned potential PET-OMat-S 1.0, which only proposes structures, 2 runs (129 atoms): 1,942 to 3,674 s each on 8 vCPUs (AMD EPYC).", "a stretch of the search for the lowest path, which is many r²SCAN relaxations and elastic bands, in our DFT code, 6 runs (129 atoms): 2 to 10,703 s each on 16 vCPUs (AMD EPYC, Intel Xeon).", "single points in HSE06, in our DFT code (129 atoms): 45 s on one H100."]}